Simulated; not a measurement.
{"series": "incorporation of an adatom, as the top layers change (dopant: Sn; crystal: Si; face: (001)-2×1; cover: none)", "what_changes": "the top layers", "about": "These values are gathered from the members' own records, and the series may have further members that aren't given here. A pair of members is compared in the methods that have both. The methods disagree on it if two put it in opposite orders, each by more than any stated margin, and it's otherwise too close to tell if one is within that margin. Signs are counted likewise. A percentage is null where the mean size is within the margin. Agreement between methods doesn't show that they're right.", "quantities": [{"quantity": "the incorporation energy, in eV", "methods_and_checks": ["Plane-wave PAW DFT on slabs in the DFT code, with no zero-point terms. A learned potential proposed the structures, r²SCAN+rVV10 converged them, and any other method is a single point on those. This sort of energy hasn't been checked against measurements. RPBE has no dispersion term, so can put a state that dispersion binds, as it does a large adsorbed molecule, far too high. The methods' agreement is therefore also counted without it."], "members": [{"member": "the crystal's own", "r²SCAN+rVV10": 0.19, "HSE06-D3(BJ)": 0.22, "rev-vdW-DF2": 0.22, "RPBE": 0.24}, {"member": "with its top layer of As", "note": "Its own record lists a doubt.", "r²SCAN+rVV10": 0.76, "HSE06-D3(BJ)": 0.8, "rev-vdW-DF2": 0.95, "RPBE": 0.92}, {"member": "with its top layer of Ge", "r²SCAN+rVV10": 0.2, "HSE06-D3(BJ)": 0.19, "rev-vdW-DF2": 0.2, "RPBE": 0.21}], "agreement": {"margin": 0.03, "all methods but RPBE": {"on_each_member's_sign": {"agree": 3, "disagree": 0}, "on_each_pair's_order": {"agree": 2, "disagree": 0, "too_close_to_tell": 1}}, "all methods": {"on_each_member's_sign": {"agree": 3, "disagree": 0}, "on_each_pair's_order": {"agree": 2, "disagree": 0, "too_close_to_tell": 1}}, "HSE06-D3(BJ) against r²SCAN+rVV10": {"on_each_member's_sign": {"agree": 3, "disagree": 0}, "on_each_pair's_order": {"agree": 2, "disagree": 0, "too_close_to_tell": 1}, "mean_difference": 0.02, "mean_absolute_difference_as_percent_of_the_mean_size": 7.0, "mean_absolute_difference_in_changes_between_members_as_percent_of_their_mean_size": 8.8}, "rev-vdW-DF2 against r²SCAN+rVV10": {"on_each_member's_sign": {"agree": 3, "disagree": 0}, "on_each_pair's_order": {"agree": 2, "disagree": 0, "too_close_to_tell": 1}, "mean_difference": 0.0733, "mean_absolute_difference_as_percent_of_the_mean_size": 19.1, "mean_absolute_difference_in_changes_between_members_as_percent_of_their_mean_size": 33.3}, "RPBE against r²SCAN+rVV10": {"on_each_member's_sign": {"agree": 3, "disagree": 0}, "on_each_pair's_order": {"agree": 2, "disagree": 0, "too_close_to_tell": 1}, "mean_difference": 0.0733, "mean_absolute_difference_as_percent_of_the_mean_size": 19.1, "mean_absolute_difference_in_changes_between_members_as_percent_of_their_mean_size": 26.3}}}]}